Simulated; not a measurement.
{"formula": "Zr4Ni2Al5", "space_group": "P2/m", "property": "Bader charges", "method": {"name": "r²SCAN, with Bader's analysis of the density", "program": "our DFT code", "known_error": "In our tests on over 100 crystals, our DFT code's and VASP's mean charges of an element differed by 0.01 e in the median, and by about 0.3 e at most, in perchlorates, where our DFT code's match a calculation with all the electrons."}, "notes": ["Sites are numbered by element in the order of the structure's list, and are given only where an element's atoms differ by 0.05 e or more.", "A Bader charge is not an oxidation state: in a salt it's usually smaller, and in an alloy it also counts how the atoms share the space.", "Our own script averages the atoms' charges, and gives any maximum of the density on a bond between two like atoms of a non-metal or metalloid to those atoms.", "Electrons between the atoms, as in an electride, count as an atom's unless the density has a maximum there."], "values": {"mean_charges_e": {"Zr": 1.27, "Ni": -1.62, "Al": -0.37}, "charges_of_unlike_sites_e": {"Zr1": 1.32, "Zr2": 1.21, "Al1": -0.66, "Al2": -0.31, "Al3": -0.28}, "mean_basin_volumes_Å3": {"Zr": 15.5, "Ni": 17.9, "Al": 19.4}}, "structure": {"cell": {"a": 6.958, "b": 3.223, "c": 8.725, "beta": 94.23}, "sites": [["Zr", "2m", 0.2655, 0, 0.5572], ["Zr", "2m", 0.3276, 0, 0.1355], ["Ni", "2n", 0.4293, 0.5, 0.3636], ["Al", "1b", 0, 0.5, 0], ["Al", "2n", 0.0502, 0.5, 0.3135], ["Al", "2n", 0.3195, 0.5, 0.8448]], "relaxed_in": "r²SCAN", "starting_structure": "a guess, made by putting other elements into a structure that a learned potential had relaxed, and scaling its cell"}, "ground_state": {"method": "r²SCAN", "program": "our DFT code", "energy_above_hull_meV_per_atom": 147, "magnetic_order": "none"}, "run_times": {"this_property": ["Our DFT code, r²SCAN single point with Bader charges (11 atoms, 448 k-points): 18 s on 16 vCPUs (AMD EPYC)."]}}